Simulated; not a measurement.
{"property": "how strain changes a point defect's energies", "host": "diamond", "formula": "C", "defect": "Ge on a site of C", "symbol": "Ge_C", "method": "Plane-wave PAW DFT, in a supercell of 256 sites with one k-point away from Γ, Gaussian smearing of 0.01 eV and no symmetry, at 0 K and without vibrations, dispersion or spin–orbit coupling. Each charge starts from its own lowest site, structure and spin, which a search of many sites, rebonded shapes and random moves had found in r²SCAN and HSE06, without strain and with an older build. HSE06 relaxed the atoms to 0.005 eV/Å without strain, and to 0.01 at each strain of the series. DD-r²SCAN and r²SCAN each moved the atoms again, without strain. Each method has its own lattice and elastic constants, and its cutoff's middle is 390 eV in HSE06, 450 eV in DD-r²SCAN and 450 eV in r²SCAN. DD-r²SCAN is a dielectric-dependent global hybrid on r²SCAN, whose 17.3% of exact exchange is the inverse of r²SCAN's optical permittivity. G₀W₀ gives only the slope of the host's gap, on r²SCAN's orbitals and lattice and among 6×6×6 k-points. Each relaxed cell was searched for lower electronic states. A strained one starts from the unstrained structure and magnetic order, so another form may come lower under strain. Dipoles come from the stress less the perfect supercell's, averaged over the defect's own symmetry.", "known_error": "Against measurements, and as a share of their mean size, HSE06 missed the volumes of 12 dopants in Si, Ge, GaAs and diamond by 20% on average, the pressure shifts of 16 levels in Si, Ge, GaAs and InP by 19%, and the traceless dipoles of 6 defects in Si and diamond by 26%, with every clear sign right. Most of those levels' shifts are largely the band's own. No other host was checked, and so no oxide or nitride.", "definitions": "Strain and stress are positive in tension. The conventional cell's a lies along x and its b in the plane of x and y, and tensors are listed as xx, yy, zz, yz, xz and xy. The elastic dipole is minus the formation energy's slope in the strain, with the atoms' chemical potentials fixed. The relaxation volume is that energy's slope in the pressure, where 1 Å³ is 6.24 meV/GPa. It's the crystal's change of volume at a fixed number of sites. An atom's listed neighbours are only its nearest, and may leave out bonds that are over about a tenth longer. Under biaxial strain the crystal is a film on the named plane with a free face, and under uniaxial stress a bar along the named direction with free sides, both by linear elasticity.", "notes": [], "host_crystal": {"space_group": "Fd-3m", "a_b_c_Å": {"HSE06": [3.545, 3.545, 3.545], "DD-r²SCAN": [3.546, 3.546, 3.546], "r²SCAN": [3.56, 3.56, 3.56]}, "volume_per_atom_Å3": {"HSE06": 5.57, "DD-r²SCAN": 5.57, "r²SCAN": 5.64}, "bulk_modulus_GPa": {"HSE06": 471, "DD-r²SCAN": 471, "r²SCAN": 451}, "elastic_constants_in_HSE06_GPa": {"C11": 1138, "C12": 137, "C44": 609}, "band_gap_eV": {"HSE06": 5.33, "DD-r²SCAN": 5.62, "r²SCAN": 4.36}, "gap_under_pressure_meV_per_GPa": {"HSE06": 5.3, "DD-r²SCAN": 5.4, "r²SCAN": 5.1, "G₀W₀": 6.2}}, "states": [{"charge": 0, "net_spin_μB": 0, "structure_in_HSE06": {"point_group_within_0.04_Å": "-43m", "in_words": "One Ge has 4 C at 1.77 Å, and lies on a site of C, which in the perfect crystal has 4 neighbours at a mean 1.53 Å.", "nearest_atoms_Å": ["Ge 0.00 0.00 0.00", "C -1.02 -1.02 -1.02", "C 1.02 1.02 -1.02", "C 1.02 -1.02 1.02", "C -1.02 1.02 1.02"]}, "Bader_charges_and_volumes_in_HSE06": "Ge +1.72 e and 7.1 Å³", "elastic_dipole_eV": {"HSE06": [31.8, 31.8, 31.8, 0.0, 0.0, 0.0], "DD-r²SCAN": [31.9, 31.9, 31.9, 0.0, 0.0, 0.0], "r²SCAN": [31.1, 31.1, 31.1, 0.0, 0.0, 0.0]}, "relaxation_volume_Å3": {"HSE06": 10.8, "DD-r²SCAN": 10.9, "r²SCAN": 11.0}, "slopes_of_the_formation_energy": {"meV_per_%_of_biaxial_strain": {"(0 0 1)": {"HSE06": -560, "DD-r²SCAN": -568, "r²SCAN": -555}}, "meV_per_%_of_strain_under_uniaxial_stress": {"[1 1 0]": {"HSE06": -277, "DD-r²SCAN": -281, "r²SCAN": -274}}}}], "agreement_of_the_methods": "Each of the defect's volumes and slopes has 3 methods. Of the 3 that aren't close to zero, they agree on every sign, and their range is a median 2% of the largest size.", "series_in_HSE06": {"hydrostatic_pressure": {"volume_change_%": [-1.5, 0.0, 1.5], "pressure_GPa": [7.27, 0.0, -6.85], "band_gap_eV": [5.365, 5.327, 5.29], "charge_0": {"change_in_formation_energy_meV": [483, 0, -471], "mean_distance_from_Ge_to_its_4_nearest_C_Å": [1.759, 1.766, 1.774]}}, "biaxial_strain_on_(0 0 1)": {"strain_%": [-2.0, -1.0, 0.0, 1.0, 2.0], "stress_GPa": [-26.75, -12.89, 0.0, 11.97, 23.08], "volume_change_per_unit_strain": 1.76, "band_gap_eV": [5.068, 5.2, 5.327, 4.951, 4.59], "charge_0": {"change_in_formation_energy_meV": [1143, 566, 0, -554, -1096], "mean_distance_from_Ge_to_its_4_nearest_C_Å": [1.749, 1.758, 1.766, 1.775, 1.784]}}, "uniaxial_stress_along_[1 1 0]": {"strain_%": [-1.0, 0.0, 1.0], "stress_GPa": [-12.67, 0.0, 11.93], "volume_change_per_unit_strain": 0.87, "band_gap_eV": [5.246, 5.327, 5.129], "charge_0": {"change_in_formation_energy_meV": [279, 0, -275], "mean_distance_from_Ge_to_its_4_nearest_C_Å": [1.762, 1.766, 1.771]}}}, "run_times": ["HSE06 relaxation and search for lower states of the perfect supercell, in the DFT code (256 atoms): 571 s on 8 vCPUs (AMD EPYC).", "HSE06 relaxation and search for lower states, in the DFT code (256 atoms): 36 s on one H200.", "HSE06 relaxations and searches for lower states under strain of the perfect supercell, in the DFT code (256 atoms): 40 s on one H200.", "HSE06 relaxations and searches for lower states under strain of the perfect supercell, in the DFT code, 2 runs (256 atoms): 37 to 60 s each on one H100.", "HSE06 relaxations and searches for lower states under strain, in the DFT code (256 atoms): 157 s on one H200.", "DD-r²SCAN relaxation and search for lower states of the perfect supercell, in the DFT code (256 atoms): 37 s on one H200.", "DD-r²SCAN relaxation and search for lower states, in the DFT code (256 atoms): 39 s on one H200.", "r²SCAN relaxation and search for lower states of the perfect supercell, in the DFT code (256 atoms): 114 s on 8 vCPUs (AMD EPYC).", "r²SCAN relaxation and search for lower states, in the DFT code (256 atoms): 121 s on 8 vCPUs (AMD EPYC)."]}